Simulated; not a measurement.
{"property": "how strain changes a point defect's energies", "host": "polar orthorhombic HfO2", "formula": "HfO2", "defect": "F on a site of O paired with Sr on a site of Hf", "symbol": "F_O–Sr_Hf", "method": "Plane-wave PAW DFT, in a supercell of 144 sites with one k-point away from Γ, Gaussian smearing of 0.01 eV and no symmetry, at 0 K and without vibrations, dispersion or spin–orbit coupling. Each charge starts from its own lowest site, structure and spin, which a search of many sites, rebonded shapes and random moves had found in r²SCAN and HSE06, without strain and with an older build. HSE06 relaxed the atoms to 0.005 eV/Å without strain, and to 0.01 at each strain of the series. DD-r²SCAN and r²SCAN each moved the atoms again, without strain. Each method has its own lattice and elastic constants, and its cutoff's middle is 510 eV in HSE06, 570 eV in DD-r²SCAN and 570 eV in r²SCAN. DD-r²SCAN is a dielectric-dependent global hybrid on r²SCAN, whose 21.2% of exact exchange is the inverse of r²SCAN's optical permittivity. Each relaxed cell was searched for lower electronic states. A strained one starts from the unstrained structure and magnetic order, so another form may come lower under strain. Dipoles come from the stress less the perfect supercell's, averaged over the defect's own symmetry. Charged formation energies have Kumagai and Oba's correction, with r²SCAN's static permittivity and its slope in the strain. Their dipoles take the band edge's own slope, in place of the program's estimated offset.", "known_error": "Against measurements, and as a share of their mean size, HSE06 missed the volumes of 12 dopants in Si, Ge, GaAs and diamond by 20% on average, the pressure shifts of 16 levels in Si, Ge, GaAs and InP by 19%, and the traceless dipoles of 6 defects in Si and diamond by 26%, with every clear sign right. Most of those levels' shifts are largely the band's own. No other host was checked, and so no oxide or nitride.", "definitions": "Strain and stress are positive in tension. The conventional cell's a lies along x and its b in the plane of x and y, and tensors are listed as xx, yy, zz, yz, xz and xy. The elastic dipole is minus the formation energy's slope in the strain, with the atoms' chemical potentials fixed. The relaxation volume is that energy's slope in the pressure, where 1 Å³ is 6.24 meV/GPa. It's the crystal's change of volume at a fixed number of sites. An atom's listed neighbours are only its nearest, and may leave out bonds that are over about a tenth longer. A charged defect's values depend on where its electrons go, and have the Fermi level tied to the valence band's top unless they name the conduction band. Where a strain splits either edge, dipoles and slopes take its mean, while the series takes the highest valence state and the lowest conduction one. Under biaxial strain the crystal is a film on the named plane with a free face, and under uniaxial stress a bar along the named direction with free sides, both by linear elasticity. The values hold only for the printed form and its copies under the host's symmetry. Any form on an unlike site or along an unlike bond wasn't strained, though it can lie close in energy and have slopes of the other sign.", "notes": ["By the search it can also take the charge +1 and +2, at which it wasn't strained."], "host_crystal": {"space_group": "Pca2_1", "a_b_c_Å": {"HSE06": [5.245, 5.034, 5.061], "DD-r²SCAN": [5.226, 5.017, 5.043], "r²SCAN": [5.246, 5.03, 5.059]}, "volume_per_atom_Å3": {"HSE06": 11.14, "DD-r²SCAN": 11.02, "r²SCAN": 11.12}, "bulk_modulus_GPa": {"HSE06": 222, "DD-r²SCAN": 235, "r²SCAN": 223}, "elastic_constants_in_HSE06_GPa": {"C11": 384, "C12": 146, "C13": 108, "C22": 425, "C23": 134, "C33": 416, "C44": 100, "C55": 93, "C66": 137}, "band_gap_eV": {"HSE06": 6.09, "DD-r²SCAN": 6.9, "r²SCAN": 4.94}, "gap_under_pressure_meV_per_GPa": {"HSE06": 8.8, "DD-r²SCAN": 11.3, "r²SCAN": 11.1}, "dipole_to_add_per_unit_charge_for_the_conduction_band_in_HSE06_eV": [-0.1, 2.9, 3.4, 0.0, 0.0, 0.0]}, "states": [{"charge": -1, "net_spin_μB": 0, "structure_in_HSE06": {"point_group_within_0.1_Å": "1", "in_words": "One F has 2 Hf at 2.12 to 2.17 Å, 1 Sr at 2.25 Å and 1 O at 2.34 Å, and lies 0.23 Å from a site of O, which in the perfect crystal has 3 neighbours at a mean 2.10 Å. One Sr has 1 F at 2.25 Å and 6 O at 2.29 to 2.44 Å, and lies on a site of Hf, which in the perfect crystal has 7 neighbours at a mean 2.15 Å. The host's other largest moves are O by 0.33 Å.", "nearest_atoms_Å": ["F -0.43 0.94 -0.43", "Sr 0.44 -0.94 0.44", "Hf 0.17 1.82 -2.26", "Hf -2.23 1.82 0.41", "O -1.05 -2.07 1.78", "O -1.12 3.13 -0.90", "O 2.35 0.15 -0.46", "O 1.79 -2.41 1.77", "O 1.08 0.07 2.53", "O 1.69 -2.46 -0.96", "O -1.21 -2.07 -0.96"]}, "Bader_charges_and_volumes_in_HSE06": "F -0.82 e and 10.8 Å³; Sr +1.60 e and 13.8 Å³; the perfect host's Hf +2.78 e and 9.7 Å³; the perfect host's O -1.39 e and 11.9 Å³", "elastic_dipole_eV": {"HSE06": [14.9, 20.3, 20.4, -3.5, 0.8, -1.8], "DD-r²SCAN": [15.8, 21.1, 20.9, -3.6, 0.9, -1.8], "r²SCAN": [15.2, 20.3, 20.4, -3.6, 0.8, -1.8]}, "relaxation_volume_Å3": {"HSE06": 13.3, "DD-r²SCAN": 13.1, "r²SCAN": 13.3}, "relaxation_volume_with_the_Fermi_level_at_the_conduction_band_Å3": {"HSE06": 11.9, "DD-r²SCAN": 11.3, "r²SCAN": 11.5}, "slopes_of_the_formation_energy": {"meV_per_%_of_biaxial_strain": {"(0 0 1)": {"HSE06": -233, "DD-r²SCAN": -244, "r²SCAN": -233}}, "meV_per_%_of_strain_under_uniaxial_stress": {"[1 0 0]": {"HSE06": -56, "DD-r²SCAN": -57, "r²SCAN": -55}}}}, {"charge": -3, "net_spin_μB": 0, "structure_in_HSE06": {"point_group_within_0.1_Å": "1", "in_words": "One Sr has 1 F at 2.32 Å and 6 O at 2.33 to 2.50 Å, and lies 0.17 Å from a site of Hf, which in the perfect crystal has 7 neighbours at a mean 2.15 Å. One F lies between the sites, with 2 Hf at 2.16 to 2.27 Å, 1 Sr at 2.32 Å and 6 O at 2.35 to 2.59 Å. A site of O, which in the perfect crystal has 3 neighbours at a mean 2.10 Å, is empty, with 1 Sr at 1.88 Å and 2 Hf at 2.11 to 2.12 Å from its middle. The host's other largest moves are O by 0.40 Å and O by 0.32 Å.", "nearest_atoms_Å": ["Sr 0.36 -1.29 0.12", "F 0.02 0.98 0.42", "Hf -2.10 1.31 0.17", "Hf -0.04 1.23 -2.43", "Hf 0.11 1.30 2.67", "O -1.08 -2.48 1.51", "O -1.01 2.82 1.45", "O 2.37 -0.32 -0.68", "O 1.77 2.33 1.42", "O -1.24 -2.57 -1.19", "O -1.67 0.31 2.04", "O 1.66 -2.89 -1.22", "O 1.75 -2.83 1.48", "O 1.03 -0.41 2.36", "O 1.51 2.26 -1.18", "O -1.08 2.66 -1.14", "O -1.57 0.22 -3.41"]}, "Bader_charges_and_volumes_in_HSE06": "Sr +1.56 e and 14.2 Å³; F -0.84 e and 9.4 Å³", "elastic_dipole_eV": {"HSE06": [14.6, 24.6, 29.2, -5.3, -2.4, 0.5], "DD-r²SCAN": [15.9, 25.6, 30.3, -5.4, -2.2, 0.5], "r²SCAN": [15.1, 24.3, 29.3, -5.1, -2.2, 0.4]}, "relaxation_volume_Å3": {"HSE06": 16.3, "DD-r²SCAN": 16.3, "r²SCAN": 16.4}, "relaxation_volume_with_the_Fermi_level_at_the_conduction_band_Å3": {"HSE06": 12.1, "DD-r²SCAN": 10.8, "r²SCAN": 11.0}, "slopes_of_the_formation_energy": {"meV_per_%_of_biaxial_strain": {"(0 0 1)": {"HSE06": -222, "DD-r²SCAN": -234, "r²SCAN": -219}}, "meV_per_%_of_strain_under_uniaxial_stress": {"[1 0 0]": {"HSE06": -26, "DD-r²SCAN": -28, "r²SCAN": -27}}}}], "levels": [{"transition": "(-1/-3)", "above_the_valence_band_eV": {"HSE06": 5.75, "DD-r²SCAN": 6.22, "r²SCAN": 4.93}, "growth_of_its_distance_from_the_valence_band_meV_per_GPa": {"HSE06": 9, "DD-r²SCAN": 10, "r²SCAN": 10}, "growth_of_its_distance_from_the_conduction_band_meV_per_GPa": {"HSE06": -1, "DD-r²SCAN": 1, "r²SCAN": 2}}], "agreement_of_the_methods": "Each of the defect's volumes and slopes has 3 methods. Of the 9 that aren't close to zero, they agree on every sign, and their range is a median 5% of the largest size. They agree on the order of the charges' volumes.", "series_in_HSE06": {"hydrostatic_pressure": {"volume_change_%": [-1.5, 0.0, 1.5], "pressure_GPa": [3.48, 0.0, -3.15], "band_gap_eV": [6.121, 6.085, 6.062], "charge_-1": {"change_in_formation_energy_meV": [279, 0, -270], "mean_distance_from_F_to_its_2_nearest_Hf_Å": [2.134, 2.143, 2.152], "mean_distance_from_Sr_to_its_1_nearest_F_Å": [2.235, 2.248, 2.261]}, "charge_-3": {"change_in_formation_energy_meV": [341, 0, -330], "mean_distance_from_Sr_to_its_1_nearest_F_Å": [2.301, 2.317, 2.334], "mean_distance_from_F_to_its_2_nearest_Hf_Å": [2.203, 2.215, 2.229]}, "(-1/-3)_above_the_valence_band_eV": [5.785, 5.754, 5.724]}, "biaxial_strain_on_(0 0 1)": {"strain_%": [-2.0, -1.0, 0.0, 1.0, 2.0], "stress_GPa": [-10.51, -5.04, 0.0, 4.52, 8.34], "volume_change_per_unit_strain": 1.42, "band_gap_eV": [6.093, 6.098, 6.085, 6.081, 6.102], "rise_of_the_valence_top_beyond_its_mean_slope_meV": [17, -2, 0, -3, -18], "charge_-1": {"change_in_formation_energy_meV": [432, 232, 0, -231, -448], "mean_distance_from_F_to_its_2_nearest_Hf_Å": [2.127, 2.135, 2.143, 2.15, 2.156], "mean_distance_from_Sr_to_its_1_nearest_F_Å": [2.218, 2.233, 2.248, 2.263, 2.278]}, "charge_-3": {"change_in_formation_energy_meV": [330, 213, 0, -230, -460], "mean_distance_from_Sr_to_its_1_nearest_F_Å": [2.273, 2.295, 2.317, 2.341, 2.366], "mean_distance_from_F_to_its_2_nearest_Hf_Å": [2.206, 2.208, 2.215, 2.228, 2.255]}, "(-1/-3)_above_the_valence_band_eV": [5.703, 5.745, 5.754, 5.755, 5.749]}, "uniaxial_stress_along_[1 0 0]": {"strain_%": [-1.0, 0.0, 1.0], "stress_GPa": [-3.36, 0.0, 3.11], "volume_change_per_unit_strain": 0.54, "band_gap_eV": [6.071, 6.085, 6.102], "charge_-1": {"change_in_formation_energy_meV": [54, 0, -54], "mean_distance_from_F_to_its_2_nearest_Hf_Å": [2.137, 2.143, 2.147], "mean_distance_from_Sr_to_its_1_nearest_F_Å": [2.246, 2.248, 2.249]}, "charge_-3": {"change_in_formation_energy_meV": [24, 0, -34], "mean_distance_from_Sr_to_its_1_nearest_F_Å": [2.312, 2.317, 2.322], "mean_distance_from_F_to_its_2_nearest_Hf_Å": [2.208, 2.215, 2.223]}, "(-1/-3)_above_the_valence_band_eV": [5.739, 5.754, 5.764]}}, "run_times": ["HSE06 relaxation and search for lower states of the perfect supercell, in the DFT code (144 atoms): 43 s on one H200.", "HSE06 relaxation and search for lower states, in the DFT code, 2 runs (144 atoms): 42 to 48 s each on one H100.", "HSE06 relaxations and searches for lower states under strain of the perfect supercell, in the DFT code, 3 runs (144 atoms): 71 to 142 s each on one H200.", "HSE06 relaxations and searches for lower states under strain, in the DFT code, 2 runs (144 atoms): 273 to 332 s each on one H100.", "DD-r²SCAN relaxation and search for lower states of the perfect supercell, in the DFT code (144 atoms): 57 s on one H100.", "DD-r²SCAN relaxation and search for lower states, in the DFT code, 2 runs (144 atoms): 55 to 79 s each on one H100.", "r²SCAN relaxation and search for lower states of the perfect supercell, in the DFT code (144 atoms): 171 s on 16 vCPUs (AMD EPYC).", "r²SCAN relaxation and search for lower states, in the DFT code, 2 runs (144 atoms): 282 to 516 s each on 16 vCPUs (Intel Xeon 6975P-C)."]}